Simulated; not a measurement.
{"formula": "TiNbNi6", "space_group": "P-6m2", "property": "Bader charges", "method": {"name": "r²SCAN, with Bader's analysis of the density", "program": "our DFT code", "known_error": "In our tests on over 100 crystals, our DFT code's and VASP's mean charges of an element differed by 0.01 e in the median, and by about 0.3 e at most, in perchlorates, where our DFT code's match a calculation with all the electrons."}, "notes": ["A Bader charge is not an oxidation state: in a salt it's usually smaller, and in an alloy it also counts how the atoms share the space.", "Our own script averages the atoms' charges, and gives any maximum of the density on a bond between two like atoms of a non-metal or metalloid to those atoms.", "Electrons between the atoms, as in an electride, count as an atom's unless the density has a maximum there."], "structure": {"cell": {"a": 5.079, "c": 4.201}, "sites": [["Ti", "1a", 0, 0, 0], ["Nb", "1d", "1/3", "2/3", 0.5], ["Ni", "3j", 0.5055, 0.4945, 0], ["Ni", "3k", 0.8295, 0.1705, 0.5]], "relaxed_in": "r²SCAN", "starting_structure": "a guess, made by putting other elements into a known structure and scaling its cell"}, "values": {"mean_charges_e": {"Ti": 1.49, "Nb": 1.28, "Ni": -0.46}, "mean_basin_volumes_Å3": {"Ti": 9.0, "Nb": 12.2, "Ni": 12.1}}, "ground_state": {"method": "r²SCAN", "program": "our DFT code", "energy_above_hull_meV_per_atom": 16, "magnetic_order": "none"}, "run_times": {"this_property": ["Our DFT code, r²SCAN single point with Bader charges (8 atoms, 1,200 k-points): 42 s on 4 vCPUs (AMD EPYC)."]}}